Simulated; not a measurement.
{"material": "Pm-3m NbO(100) on R-3m Ba₂PCl(10-14)", "family": "metals on semiconductors and insulators", "design": {"substrate": "Ba2PCl", "film": "NbO", "fit": 1}, "method": "One abrupt interface between two stoichiometric slabs in vacuum, at 0 K, with the film strained to the substrate. Indices are on the axes of each space group's standard setting. Each crystal was relaxed beforehand in r²SCAN+rVV10 in VASP. The learned potential PET-MAD ranked its faces and endings, and with D3 chose the arrangement, and but for magnetic metals and some other magnets set the film's thinning and inner displacements and each slab's far face, which DFT holds as they are. r²SCAN+rVV10 in our DFT code (PAW, 480 eV, dipole correction) relaxed up to 6 Å on each side of the interface, and the same atoms of each slab alone, for up to three pairs of endings. The values are those of the pair with the highest work of separation less the cost of its two cuts, which is the potential's less what the bare slabs gain in DFT. Band edges are those of the unstrained bulk crystals in HSE06, plus any spin–orbit shift from r²SCAN in VASP, lined up by the atoms' potentials in each slab's middle, and followed to the interface along any field there.", "check_against_measurements": {"summary": "The barriers were compared with published measurements on 249 pairs, whatever face was measured and with a pair's two barriers related by its measured gap, and were 0.45 eV off for electrons and 0.53 for holes (root mean square), with the largest misses on wide gaps. Their differences between two substrates under one metal beat predicting none, though for electrons only narrowly without the gaps of over 5 eV, but those between two metals on one substrate didn't: they were 0.44 eV off against 0.38, though 70% of those measured at 0.2 eV or more had the right sign. The works were compared with those of 62 pairs, mostly from liquid drops on ceramics or glass and then raised by 28% (the median by which the solid metals' calculated surface energies exceed their liquids' measured surface tensions), and were 0.76 J/m² too high on average, most of all on nitrides, SiC and diamond, and their differences were worse than predicting none (1.04 against 0.54 J/m²). The dipole is unchecked. Where two metals' barriers were calculated to differ by 0.65 eV or more, the measured difference was typically a third of that, so a ranking of metals is the calculation's, and may not hold in real contacts. The 25 electron barriers that were calculated at 0.6 eV or less, with 1.5 eV or more for holes, were 0.5 eV too low on average. About a fifth of the library was added after this comparison: most of its magnets, ordered alloys and semimetals, every crystal of over 24 atoms, and those with Pr, Nd or a noble gas. Eleven electron barriers with those metals, seven of them Cr's, were then 0.77 eV off, or 0.43 without Cr on BN, which was 2.2 eV too low. Three more were stopped unfinished.", "properties": {"electron barrier": {"bar": "missed, with an error in a change of substrate of 0.63 eV, against a bar of 0.40 and 1.31 for predicting no change", "least_change_taken_as_resolved": "0.65 eV"}, "hole barrier": {"bar": "missed, with an error in a change of substrate of 0.80 eV, against a bar of 0.40 and 1.71 for predicting no change", "least_change_taken_as_resolved": "0.8 eV"}}, "failed": {"a barrier's change between two metals on one substrate": "an error of 0.44 eV, against a bar of 0.40 and 0.38 for predicting no change", "work of separation": "an error in a change of 1.04 J/m², against a bar of 0.45 and 0.54 for predicting no change"}}, "warnings": ["Nothing tests how far the two crystals would react in time, or whether this interface could be grown. Other faces, endings or oxygen contents can give very different values."], "caution": "Some of these results are doubtful; see the notes after them.", "substrate": {"formula": "Ba2PCl", "space_group": "R-3m", "lattice_lengths_A": [4.645, 4.645, 22.327], "face": "(10-14)", "cells_in_the_ending": 1, "outer_planes_before_relaxing": "Ba₂PCl, Ba₂PCl at 3.4 Å", "on_the_relaxed_bare_face": "each element's outermost atom lies at a depth of 0.0 Å for Ba, 0.1 Å for Cl and 0.1 Å for P", "hse06_gap_eV": 1.82, "r2scan_rvv10_gap_without_spin_orbit_coupling_eV": 1.33, "spin_orbit_coupling_included": true, "bare_ionisation_energy_eV": 3.66, "bare_electron_affinity_eV": 1.84}, "film": {"formula": "NbO", "space_group": "Pm-3m", "lattice_lengths_A": [4.208, 4.208, 4.208], "face": "(100)", "cells_in_the_ending": 1, "outer_planes_before_relaxing": "Nb₂O, NbO₂ at 2.1 Å", "on_the_relaxed_bare_face": "each element's outermost atom lies at a depth of 0.0 Å for O and 0.6 Å for Nb", "note": "The lattice lengths are the unstrained crystal's, and the bare levels the strained film's.", "bare_work_function_eV": 2.98}, "fit": "5 cells of NbO(100) on 2 of Ba₂PCl(10-14), with [02-1] along [20-2-1], in 85.2 Å² and 146 atoms; the film is strained by −1.3% and −2.5% in the plane and +0.9% along its normal", "values": {"electron_barrier_eV": 0.09, "hole_barrier_eV": 1.72, "work_of_separation_J_per_m2": 1.15, "shortest_distance_across_A": 2.46, "interface_dipole_eV": 1.05}, "standard_errors": {"electron_barrier_eV": 0.2, "hole_barrier_eV": 0.2, "interface_dipole_eV": 0.2}, "definitions": {"electron_barrier_eV": "The substrate's conduction edge less the Fermi level.", "hole_barrier_eV": "The Fermi level less the substrate's valence edge.", "work_of_separation_J_per_m2": "The energy to part the interface into two relaxed slabs, with the film still strained.", "shortest_distance_across_A": "The shortest distance between an atom of the substrate and one of the film.", "interface_dipole_eV": "How far joining raises the film's levels against the substrate's, from where a common vacuum level puts them.", "standard_errors": "Rough allowances for tied endings, a field in a slab, charge in r²SCAN's bands or a semimetal's gap on the k-mesh. They aren't statistical, and leave out the method's own error."}, "search": ["the learned potential PET-MAD, with D3's dispersion, relaxed 30 placings of 2 pairs of endings, and has a work of separation of 1.07 J/m² for this one", "Ba₂PCl ends, before relaxing and in one cell of its face, in Ba₂PCl, Ba₂PCl at 3.4 Å", "NbO ends, before relaxing and in one cell of its face, in Nb₂O, NbO₂ at 2.1 Å"], "other_endings": ["in the same DFT with NbO ending in NbO₂, Nb₂O at 2.1 Å, which ranks 0.22 J/m² behind: electron barrier 0.74 eV, hole barrier 1.08 eV, dipole +0.28 eV and work of separation 0.90 J/m², with a bare work function of 2.86 eV for NbO and Nb–P nearest across (its joined cell's furthest atom, of Ba, moved 0.59 Å)"], "bonding": "shortest distance across 2.46 Å (Nb–P, the film's atom first); contacts within 1.17 times their covalent radii and 0.7 Å of both atoms' shortest: Nb–P 5.9 per nm² at 2.46–2.81 Å, O–Ba 4.7 per nm² at 2.74–3.13 Å, Nb–Ba 3.5 per nm² at 3.52–3.66 Å", "structure": {"cell_A": [[0.0, 9.173, 0.0], [-9.289, 0.0, 0.0], [0.0, 0.0, 48.0]], "symbols": "Ba P Cl Ba Ba P Cl Ba Ba P Cl Ba Ba P Cl Ba Ba P Cl Ba Ba P Cl Ba Ba P Cl Ba Ba P Cl Ba Ba P Cl Ba Ba P Cl Ba Ba P Cl Ba Ba P Cl Ba Ba P Cl Ba Ba P Cl Ba Nb O O Nb Nb O Nb O O Nb Nb O Nb O O Nb Nb O Nb O O Nb Nb O Nb O O Nb Nb O Nb O O Nb Nb O Nb O O Nb Nb O Nb O O Nb Nb O Nb O O Nb Nb O Nb O O Nb Nb O Nb O O Nb Nb O Nb O O Nb Nb O Nb O O Nb Nb O Nb O O Nb Nb O Nb O O Nb Nb O", "substrate_atoms": 56, "positions_from_the_learned_potential_A": [[-2.32, 2.25, 7.33], [-4.65, 4.26, 7.45], [-4.64, 8.94, 7.43], [-2.33, 6.43, 7.5], [-4.65, 4.47, 10.54], [-2.32, 6.61, 10.63], [-2.32, 2.02, 10.59], [-9.29, 8.75, 10.74], [-2.32, 6.79, 13.81], [-4.64, 8.94, 13.91], [-4.64, 4.35, 13.91], [-2.32, 1.92, 14.01], [-4.64, 9.14, 17.07], [-2.32, 2.12, 17.17], [-2.32, 6.71, 17.17], [-0.0, 4.27, 17.27], [-2.32, 2.32, 20.33], [-4.64, 4.47, 20.43], [-4.64, 9.06, 20.43], [-2.32, 6.62, 20.54], [-4.64, 4.62, 23.58], [-2.36, 6.84, 23.76], [-2.36, 2.14, 23.81], [-9.29, 8.92, 23.88], [-2.22, 6.64, 26.91], [-4.69, 8.98, 28.17], [-4.62, 4.26, 26.83], [-2.28, 1.94, 27.09], [-6.97, 2.25, 7.33], [-0.0, 4.26, 7.45], [-9.28, 8.94, 7.43], [-6.97, 6.43, 7.5], [-0.0, 4.47, 10.54], [-6.97, 6.61, 10.63], [-6.97, 2.02, 10.59], [-4.64, 8.75, 10.74], [-6.97, 6.79, 13.81], [-9.29, 8.94, 13.91], [-9.29, 4.35, 13.91], [-6.97, 1.92, 14.01], [-9.29, 9.14, 17.07], [-6.97, 2.12, 17.17], [-6.97, 6.71, 17.17], [-4.64, 4.27, 17.27], [-6.97, 2.32, 20.33], [-9.29, 4.47, 20.43], [-9.29, 9.06, 20.43], [-6.97, 6.62, 20.54], [-0.0, 4.67, 23.49], [-6.94, 6.83, 23.8], [-6.93, 2.14, 23.79], [-4.65, 8.89, 23.76], [-7.05, 6.7, 26.97], [-9.27, 8.99, 27.1], [-0.04, 4.2, 26.47], [-7.0, 2.06, 27.05], [-0.96, 7.12, 40.54], [-2.82, 8.04, 40.67], [-1.89, 5.29, 40.67], [-1.88, 5.3, 38.63], [-2.82, 8.04, 38.63], [-3.75, 6.21, 38.44], [-0.96, 7.13, 36.35], [-2.82, 8.04, 36.42], [-1.89, 5.29, 36.42], [-1.88, 5.32, 34.32], [-2.78, 8.03, 34.31], [-3.75, 6.21, 34.26], [-0.94, 7.18, 32.08], [-2.76, 8.12, 32.16], [-1.95, 5.34, 32.23], [-1.93, 5.28, 30.18], [-2.86, 8.09, 30.05], [-3.61, 6.18, 29.32], [-6.53, 5.29, 40.54], [-8.39, 6.21, 40.67], [-7.46, 3.45, 40.67], [-7.46, 3.47, 38.63], [-8.39, 6.21, 38.63], [-0.03, 4.37, 38.44], [-6.54, 5.29, 36.35], [-8.39, 6.21, 36.42], [-7.47, 3.46, 36.42], [-7.47, 3.44, 34.31], [-8.4, 6.22, 34.32], [-0.03, 4.38, 34.22], [-6.53, 5.27, 32.06], [-8.35, 6.27, 32.22], [-7.4, 3.39, 32.2], [-7.56, 3.54, 30.15], [-8.48, 6.17, 30.18], [-0.11, 4.42, 29.53], [-8.39, 1.62, 40.54], [-0.96, 2.54, 40.67], [-0.03, 8.96, 40.67], [-0.03, 8.97, 38.63], [-0.96, 2.54, 38.63], [-1.89, 0.71, 38.44], [-8.39, 1.62, 36.35], [-0.96, 2.54, 36.42], [-0.03, 8.96, 36.42], [-0.04, 8.95, 34.3], [-0.95, 2.53, 34.32], [-1.89, 0.71, 34.31], [-8.43, 1.59, 32.03], [-1.02, 2.49, 32.21], [-0.04, 8.97, 32.12], [-9.29, 9.02, 29.65], [-0.91, 2.6, 30.18], [-1.94, 0.83, 29.72], [-4.67, 8.96, 40.54], [-6.53, 0.71, 40.67], [-5.6, 7.12, 40.67], [-5.6, 7.14, 38.63], [-6.54, 0.7, 38.63], [-7.46, 8.04, 38.44], [-4.68, 8.96, 36.35], [-6.54, 0.7, 36.42], [-5.61, 7.13, 36.42], [-5.61, 7.11, 34.31], [-6.54, 0.7, 34.31], [-7.47, 8.04, 34.3], [-4.67, 8.94, 32.04], [-6.57, 0.67, 32.17], [-5.61, 7.1, 32.17], [-5.43, 7.11, 30.06], [-6.48, 0.58, 30.09], [-7.4, 7.89, 29.76], [-2.82, 3.45, 40.54], [-4.68, 4.38, 40.67], [-3.75, 1.62, 40.67], [-3.74, 1.63, 38.63], [-4.68, 4.37, 38.63], [-5.61, 2.54, 38.44], [-2.82, 3.46, 36.35], [-4.68, 4.37, 36.42], [-3.75, 1.62, 36.42], [-3.75, 1.63, 34.31], [-4.68, 4.37, 34.31], [-5.61, 2.54, 34.29], [-2.86, 3.48, 32.07], [-4.71, 4.34, 32.14], [-3.76, 1.64, 32.18], [-3.9, 1.58, 30.08], [-4.63, 4.37, 29.98], [-5.75, 2.56, 29.6]], "relaxed_positions_A": [[-2.32, 2.25, 7.33], [-4.65, 4.26, 7.45], [-4.64, 8.94, 7.43], [-2.33, 6.43, 7.5], [-4.65, 4.47, 10.54], [-2.32, 6.61, 10.63], [-2.32, 2.02, 10.59], [-9.29, 8.75, 10.74], [-2.32, 6.79, 13.81], [-4.64, 8.94, 13.91], [-4.64, 4.35, 13.91], [-2.32, 1.92, 14.01], [-4.64, 9.14, 17.07], [-2.32, 2.12, 17.17], [-2.32, 6.71, 17.17], [0.0, 4.27, 17.27], [-2.32, 2.32, 20.33], [-4.64, 4.47, 20.43], [-4.64, 9.06, 20.43], [-2.32, 6.62, 20.54], [-4.64, 4.65, 23.58], [-2.36, 6.88, 23.7], [-2.34, 2.18, 23.74], [-9.28, 8.96, 23.86], [-2.29, 6.69, 26.88], [-4.67, 9.03, 28.24], [-4.59, 4.27, 26.73], [-2.3, 1.89, 27.08], [-6.97, 2.25, 7.33], [-0.0, 4.26, 7.45], [-9.28, 8.94, 7.43], [-6.97, 6.43, 7.5], [-0.0, 4.47, 10.54], [-6.97, 6.61, 10.63], [-6.97, 2.02, 10.59], [-4.64, 8.75, 10.74], [-6.97, 6.79, 13.81], [-9.29, 8.94, 13.91], [-9.29, 4.35, 13.91], [-6.97, 1.92, 14.01], [-9.29, 9.14, 17.07], [-6.97, 2.12, 17.17], [-6.97, 6.71, 17.17], [-4.64, 4.27, 17.27], [-6.97, 2.32, 20.33], [-9.29, 4.47, 20.43], [-9.29, 9.06, 20.43], [-6.97, 6.62, 20.54], [0.0, 4.68, 23.56], [-6.93, 6.85, 23.75], [-6.96, 2.2, 23.73], [-4.66, 8.94, 23.73], [-6.99, 6.84, 26.97], [-9.24, 9.03, 27.02], [-0.08, 4.31, 26.62], [-6.95, 2.14, 27.08], [-0.96, 7.13, 40.66], [-2.82, 8.05, 40.78], [-1.88, 5.29, 40.79], [-1.88, 5.31, 38.75], [-2.82, 8.05, 38.75], [-3.74, 6.21, 38.55], [-0.96, 7.13, 36.47], [-2.82, 8.05, 36.54], [-1.89, 5.3, 36.54], [-1.88, 5.31, 34.41], [-2.81, 8.05, 34.42], [-3.75, 6.22, 34.33], [-0.95, 7.2, 32.18], [-2.74, 8.16, 32.29], [-1.84, 5.29, 32.33], [-1.96, 5.35, 30.27], [-2.84, 8.06, 30.14], [-3.58, 6.15, 29.23], [-6.53, 5.29, 40.66], [-8.39, 6.22, 40.78], [-7.46, 3.46, 40.79], [-7.45, 3.47, 38.75], [-8.39, 6.21, 38.75], [-0.03, 4.38, 38.55], [-6.53, 5.3, 36.47], [-8.39, 6.21, 36.54], [-7.46, 3.46, 36.54], [-7.47, 3.45, 34.42], [-8.39, 6.22, 34.44], [-0.03, 4.38, 34.35], [-6.5, 5.3, 32.2], [-8.37, 6.24, 32.31], [-7.47, 3.44, 32.31], [-7.53, 3.49, 30.27], [-8.42, 6.22, 30.28], [-0.09, 4.41, 29.95], [-8.39, 1.62, 40.66], [-0.96, 2.55, 40.78], [-0.03, 8.96, 40.79], [-0.02, 8.97, 38.75], [-0.96, 2.54, 38.75], [-1.89, 0.71, 38.55], [-8.39, 1.63, 36.47], [-0.96, 2.54, 36.54], [-0.03, 8.96, 36.54], [-0.03, 8.97, 34.45], [-0.96, 2.54, 34.44], [-1.88, 0.71, 34.38], [-8.41, 1.55, 32.16], [-0.99, 2.52, 32.32], [-0.02, 8.96, 32.36], [-9.28, 9.01, 29.49], [-0.96, 2.55, 30.29], [-1.9, 0.79, 29.83], [-4.67, 8.96, 40.66], [-6.53, 0.71, 40.78], [-5.6, 7.13, 40.79], [-5.6, 7.14, 38.75], [-6.53, 0.71, 38.75], [-7.46, 8.05, 38.55], [-4.67, 8.97, 36.47], [-6.53, 0.71, 36.54], [-5.6, 7.13, 36.54], [-5.6, 7.14, 34.42], [-6.54, 0.71, 34.42], [-7.46, 8.05, 34.38], [-4.65, 8.94, 32.15], [-6.55, 0.68, 32.29], [-5.64, 7.14, 32.3], [-5.37, 7.11, 30.14], [-6.48, 0.6, 30.19], [-7.4, 7.93, 29.88], [-2.81, 3.46, 40.66], [-4.67, 4.38, 40.78], [-3.74, 1.62, 40.79], [-3.74, 1.64, 38.75], [-4.67, 4.38, 38.75], [-5.6, 2.55, 38.55], [-2.82, 3.46, 36.47], [-4.68, 4.38, 36.54], [-3.75, 1.63, 36.54], [-3.75, 1.63, 34.42], [-4.69, 4.38, 34.42], [-5.61, 2.54, 34.35], [-2.85, 3.48, 32.2], [-4.73, 4.3, 32.27], [-3.72, 1.63, 32.3], [-3.88, 1.58, 30.18], [-4.64, 4.44, 30.11], [-5.72, 2.58, 29.82]], "largest_force_eV_per_A": 0.035}, "notes_on_the_results": {"known_limit": "Against measurements of liquid metals on crystals with a gap, this method's works of separation did worse than predicting no change. They are those of ideal, clean faces, and can be many times the measured ones, above all on diamond, SiC and nitrides. Our DFT code often warns that a k-mesh, which is shifted off Γ, lacks the crystal's symmetry. For 107 bulk crystals with that warning, the HSE06 gaps were within 0.1 eV of VASP's. Its effect on the slabs is untested. ", "warnings": ["The Fermi level has reached r²SCAN's own conduction band, whose carriers hold it back, so the barriers are less sure. The edges are read just behind the relaxed atoms.", "The joined cell has rearranged, moving an atom of P in Ba₂PCl by 1.3 Å, and another search could end elsewhere."]}, "run_times": ["structure search with the learned potential PET-MAD and D3 (146 atoms): 321 s on 16 vCPUs (AMD EPYC).", "r²SCAN+rVV10 potentials and edges of a bulk crystal in our DFT code (4 atoms): 6 s on 16 vCPUs (AMD EPYC).", "HSE06 band edges of a bulk crystal in our DFT code (4 atoms): 13 s on 16 vCPUs (Intel Xeon).", "r²SCAN+rVV10 relaxation of a slab in our DFT code, 5 runs (56 to 146 atoms): 55 to 636 s each on 16 vCPUs (AMD EPYC).", "r²SCAN+rVV10 single point of a slab in our DFT code, 5 runs (56 to 146 atoms): 57 to 377 s each on 16 vCPUs (AMD EPYC)."]}